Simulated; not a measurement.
{"material": "amorphous As₁₂Ge₆Te₅₀.₈Se₃₁.₂", "family": "chalcogenide glasses", "design": {"Ge": 6, "As": 12, "Sb": 0, "Si": 0, "Ga": 0, "chalcogens": {"Te": 62, "Se": 38}}, "nominal_atomic_percent": {"As": 12, "Ge": 6, "Te": 50.84, "Se": 31.16}, "method": "One small cell of this glass, which a learned potential quenched from the melt. r²SCAN-D3 in the DFT code relaxed the atoms without spin, in a cell whose volume the potential had set, and HSE06 was run on the result. A gap lies between a cell's highest filled and lowest empty levels at Γ. The gap without tail states leaves about four orbitals per hundred atoms out of each band. The formation energy is from the elements' crystals, with no correction. The quench is many orders of magnitude faster than any real melt's, and the glass has no hydrogen or pores, so a deposited film may be denser or lighter. This composition may crystallise or unmix when it is really melted. In tests r²SCAN-D3 lowered the potential's resting cells by 20 to 75 meV/atom, so the potential's structures are approximate.", "check_against_measurements": "None of these values has been checked against measurements.", "atoms_in_the_cell": {"As": 10, "Ge": 5, "Se": 26, "Te": 42}, "shows_crystalline_order": false, "formation_energy_ev_per_atom": 0.044, "r2scan_gap_ev": 0.689, "r2scan_gap_without_tail_states_ev": 1.037, "hse06_gap_ev": 1.075, "hse06_gap_without_tail_states_ev": 1.417, "relaxation": {"converged": true, "steps": 22, "energy_change_ev": -4.065, "largest_force_left_ev_per_angstrom": 0.043}, "structure_from_the_learned_potential": {"cubic_cell_side_angstrom": 14.107, "positions_angstrom": {"As": [[9.634, 3.748, 5.159], [7.474, 8.432, 7.3], [6.542, 4.146, 0.332], [6.828, 1.641, 5.98], [6.392, 6.869, 12.013], [13.692, 0.369, 2.748], [13.45, 7.357, 3.021], [0.829, 3.215, 4.677], [1.914, 12.581, 9.408], [5.272, 0.749, 0.644]], "Ge": [[7.236, 5.122, 3.57], [5.265, 8.073, 4.659], [13.49, 11.459, 11.573], [13.246, 6.677, 6.504], [2.253, 6.302, 5.858]], "Se": [[6.104, 13.422, 5.902], [5.156, 6.072, 13.925], [1.762, 11.505, 11.581], [3.878, 11.395, 8.621], [6.246, 9.912, 5.804], [12.457, 5.689, 4.494], [14.087, 2.707, 2.46], [5.612, 3.735, 2.547], [4.575, 6.52, 6.357], [2.186, 5.044, 3.848], [5.208, 2.562, 13.17], [0.854, 8.276, 5.885], [0.235, 11.514, 7.946], [9.531, 2.412, 12.656], [12.382, 6.487, 1.039], [8.888, 1.463, 4.774], [7.403, 12.98, 2.858], [9.572, 8.328, 6.074], [5.134, 12.889, 13.282], [7.998, 10.051, 9.045], [11.777, 9.095, 3.225], [6.905, 7.415, 3.048], [10.391, 13.052, 10.133], [9.393, 4.483, 2.845], [1.604, 13.759, 6.152], [7.539, 4.767, 5.912]], "Te": [[1.813, 7.466, 13.642], [13.456, 3.222, 10.391], [0.514, 11.089, 1.238], [3.256, 1.499, 10.215], [11.025, 7.249, 7.87], [6.501, 3.618, 9.439], [3.097, 8.762, 3.278], [9.401, 11.785, 7.845], [5.493, 13.391, 8.408], [9.292, 4.561, 11.241], [12.474, 10.423, 13.735], [8.087, 1.42, 8.448], [12.051, 1.109, 6.894], [10.471, 8.444, 11.734], [0.864, 5.1, 7.736], [11.77, 5.928, 11.403], [4.644, 6.19, 10.114], [11.284, 0.395, 1.553], [9.302, 11.251, 2.794], [4.16, 2.989, 8.054], [6.916, 13.46, 11.544], [7.932, 0.564, 1.017], [10.86, 12.607, 4.733], [0.357, 5.221, 0.219], [0.334, 1.525, 8.219], [10.592, 2.889, 8.438], [0.895, 13.728, 0.6], [3.054, 8.471, 9.901], [5.732, 9.401, 12.145], [2.832, 1.428, 4.802], [2.267, 11.478, 4.856], [9.148, 11.911, 12.232], [4.316, 10.478, 1.482], [12.604, 13.881, 11.295], [9.221, 7.773, 0.017], [12.846, 10.069, 9.455], [1.761, 3.281, 11.773], [11.676, 2.635, 14.073], [0.753, 7.434, 11.097], [3.85, 12.762, 3.018], [7.537, 9.976, 0.156], [12.702, 10.557, 5.125]]}}, "structure_relaxed_by_dft": {"cubic_cell_side_angstrom": 14.107, "positions_angstrom": {"As": [[9.869, 3.489, 4.684], [7.986, 8.508, 7.584], [6.263, 4.047, 0.729], [6.799, 1.833, 6.063], [6.107, 6.813, 12.172], [13.712, 0.055, 2.691], [13.455, 7.182, 3.149], [0.747, 3.1, 4.51], [2.032, 12.458, 9.27], [4.932, 0.604, 0.599]], "Ge": [[7.437, 5.308, 3.629], [5.569, 8.212, 4.888], [13.477, 11.351, 11.559], [13.461, 6.41, 6.726], [2.358, 6.093, 5.931]], "Se": [[5.662, 13.841, 5.897], [5.361, 6.251, 0.295], [1.773, 11.331, 11.385], [4.013, 11.3, 8.616], [6.585, 9.933, 6.233], [12.398, 5.686, 4.712], [0.583, 2.224, 2.195], [5.415, 4.222, 2.984], [4.735, 6.431, 6.295], [2.034, 5.013, 3.782], [4.417, 2.766, 13.815], [0.98, 8.082, 6.058], [0.275, 11.456, 7.833], [10.092, 2.16, 12.542], [12.571, 5.938, 1.29], [8.839, 1.284, 4.809], [7.141, 12.913, 2.702], [10.079, 8.425, 6.307], [4.937, 13.11, 12.836], [8.46, 10.196, 9.253], [11.741, 8.848, 2.706], [7.336, 7.657, 3.401], [10.358, 13.803, 10.299], [9.2, 4.45, 2.358], [1.518, 13.953, 6.14], [8.2, 4.794, 5.824]], "Te": [[1.933, 7.362, 13.65], [13.147, 3.33, 10.037], [0.855, 10.373, 0.596], [3.211, 1.535, 9.885], [11.139, 6.844, 8.08], [6.664, 3.926, 9.439], [3.399, 8.832, 3.505], [9.986, 12.796, 7.903], [5.733, 13.336, 8.563], [9.181, 4.485, 12.121], [12.551, 9.863, 13.527], [7.886, 1.521, 8.499], [11.697, 0.916, 6.967], [9.995, 8.317, 10.639], [1.119, 4.737, 7.81], [11.573, 5.887, 11.638], [4.263, 5.759, 10.607], [11.202, 0.676, 2.253], [8.969, 11.268, 2.296], [4.403, 3.164, 7.989], [6.907, 13.93, 11.482], [7.45, 0.906, 1.199], [10.56, 12.237, 4.486], [0.64, 5.069, 0.291], [13.812, 0.925, 8.743], [10.981, 3.593, 7.622], [0.703, 13.344, 0.317], [2.938, 8.059, 9.863], [5.082, 9.206, 11.976], [2.944, 1.753, 5.135], [2.364, 11.701, 5.105], [9.106, 12.216, 11.947], [4.235, 10.683, 1.7], [12.788, 13.724, 12.463], [9.182, 8.222, 13.453], [12.681, 10.241, 9.331], [1.498, 2.952, 11.543], [11.906, 2.516, 0.234], [0.559, 7.798, 11.281], [3.231, 13.093, 2.876], [7.278, 10.161, 13.672], [12.874, 10.907, 3.778]]}}, "run_times": ["a learned potential's quench at 0.5 K/ps in LAMMPS, 4 melts to a run, 4 runs (398 to 401 atoms): 5,544 to 5,718 s each on 4 vCPUs (AMD EPYC).", "a learned potential's quench of 6 small cells in LAMMPS (81 atoms): 272 s on 4 vCPUs (AMD EPYC).", "r²SCAN-D3 relaxation, 6 runs (81 to 83 atoms): 279 to 557 s each on 16 vCPUs (AMD EPYC, Intel Xeon).", "r²SCAN-D3 single point, 6 runs (81 to 83 atoms): 13 to 54 s each on 16 vCPUs (AMD EPYC, Intel Xeon).", "HSE06 single point, 6 runs (81 to 83 atoms): 34 to 136 s each on 16 vCPUs (AMD EPYC, Intel Xeon)."]}